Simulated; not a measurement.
{"material": "P4/mmm TiAl(101) on I4₁/a CaZnF₄(112)", "family": "metals on semiconductors and insulators", "design": {"substrate": "CaZnF4", "film": "TiAl", "fit": 1}, "method": "One abrupt interface between two stoichiometric slabs in vacuum, at 0 K, with the film strained to the substrate. Each crystal was relaxed beforehand in r²SCAN+rVV10 in VASP. The learned potential PET-MAD ranked its faces and endings, and with D3 chose the arrangement, and but for a ferromagnet set the film's thinning and inner displacements and each slab's far face, which DFT holds as they are. r²SCAN+rVV10 in our DFT code (PAW, 480 eV, dipole correction) relaxed up to 6 Å on each side of the interface, and the same atoms of each slab alone, for up to three pairs of endings. The values are those of the pair with the highest work of separation less what its two cuts cost in the potential. Band edges are those of the unstrained bulk crystals in HSE06, plus any spin–orbit shift from r²SCAN in VASP, lined up by the atoms' potentials in each slab's middle, and followed to the interface along any field there.", "check_against_measurements": {"summary": "The barriers were compared with published measurements on 249 pairs, whatever face was measured and with a pair's two barriers related by its measured gap, and were 0.45 eV off for electrons and 0.53 for holes (root mean square), with the largest misses on wide gaps. Their differences between two substrates under one metal beat predicting none, though for electrons only narrowly without the gaps of over 5 eV, but those between two metals on one substrate didn't: they were 0.44 eV off against 0.38, though 70% of those measured at 0.2 eV or more had the right sign. The works were compared with those of 62 pairs, mostly from liquid drops on ceramics or glass and then raised by 28% (the median by which the solid metals' calculated surface energies exceed their liquids' measured surface tensions), and were 0.76 J/m² too high on average, most of all on nitrides, SiC and diamond, and their differences were worse than predicting none (1.04 against 0.54 J/m²). The dipole is unchecked. Where two metals' barriers were calculated to differ by 0.65 eV or more, the measured difference was typically a third of that, so a ranking of metals is the calculation's, and may not hold in real contacts. The 25 electron barriers that were calculated at 0.6 eV or less, with 1.5 eV or more for holes, were 0.5 eV too low on average. About a fifth of the library was added after this comparison: most of its magnets, ordered alloys and semimetals, every crystal of over 24 atoms, and those with Pr, Nd or a noble gas. Eleven electron barriers with those metals, seven of them Cr's, were then 0.77 eV off, or 0.43 without Cr on BN, which was 2.2 eV too low. Three more were stopped unfinished.", "properties": {"electron barrier": {"bar": "missed, with an error in a change of substrate of 0.63 eV, against a bar of 0.40 and 1.31 for predicting no change", "least_change_taken_as_resolved": "0.65 eV"}, "hole barrier": {"bar": "missed, with an error in a change of substrate of 0.80 eV, against a bar of 0.40 and 1.71 for predicting no change", "least_change_taken_as_resolved": "0.8 eV"}}, "failed": {"a barrier's change between two metals on one substrate": "an error of 0.44 eV, against a bar of 0.40 and 0.38 for predicting no change", "work of separation": "an error in a change of 1.04 J/m², against a bar of 0.45 and 0.54 for predicting no change"}}, "known_limit": "Against measurements of liquid metals on crystals with a gap, this method's works of separation did worse than predicting no change. They are those of ideal, clean faces, and can be many times the measured ones, above all on diamond, SiC and nitrides. Our DFT code often warns that a k-mesh, which is shifted off Γ, lacks the crystal's symmetry. For 107 bulk crystals with that warning, the HSE06 gaps were within 0.1 eV of VASP's. Its effect on the slabs is untested.", "warnings": ["Nothing tests whether the two crystals would react, or whether this interface could be grown. Other faces, endings or oxygen contents can give very different values."], "substrate": {"formula": "CaZnF4", "space_group": "I4_1/a", "lattice_lengths_A": [5.239, 5.239, 10.921], "face": "(112)", "cells_in_the_ending": 1, "outer_planes_before_relaxing": "F, F₂ at 0.4 Å, F at 0.8 Å, Ca₂Zn₂ at 1.2 Å", "hse06_gap_eV": 7.82, "spin_orbit_coupling_included": true, "bare_ionisation_energy_eV": 10.24, "bare_electron_affinity_eV": 2.42}, "film": {"formula": "TiAl", "space_group": "P4/mmm", "lattice_lengths_A": [2.806, 2.806, 4.061], "face": "(101)", "cells_in_the_ending": 1, "outer_planes_before_relaxing": "TiAl, TiAl at 2.3 Å", "bare_work_function_eV": 4.42}, "fit": "7 cells of TiAl(101) on 2 of CaZnF₄(112), with [12-1] along [1-10], in 97.8 Å² and 214 atoms; the film is strained by +1.9% and −1.1% in the plane and −0.1% along its normal", "values": {"electron_barrier_eV": 1.51, "hole_barrier_eV": 6.31, "work_of_separation_J_per_m2": 1.31, "shortest_distance_across_A": 1.97, "interface_dipole_eV": 0.49}, "standard_errors": {}, "definitions": {"electron_barrier_eV": "The substrate's conduction edge less the Fermi level.", "hole_barrier_eV": "The Fermi level less the substrate's valence edge.", "work_of_separation_J_per_m2": "The energy to part the interface into two relaxed slabs, with the film still strained.", "shortest_distance_across_A": "The shortest distance between an atom of the substrate and one of the film.", "interface_dipole_eV": "How far joining raises the film's levels against the substrate's, from where a common vacuum level puts them."}, "search": ["the learned potential PET-MAD, with D3's dispersion, relaxed 32 placings, and has a work of separation of 1.60 J/m² for this one", "CaZnF₄ ends, before relaxing and in one cell of its face, in F, F₂ at 0.4 Å, F at 0.8 Å, Ca₂Zn₂ at 1.2 Å", "TiAl ends, before relaxing and in one cell of its face, in TiAl, TiAl at 2.3 Å"], "other_endings": [], "bonding": "shortest distance across 1.97 Å (Ti–F, the film's atom first); contacts within 1.17 times their covalent radii and 0.7 Å of both atoms' shortest: Ti–F 8.2 per nm² at 1.97–2.23 Å, Al–Zn 2.0 per nm² at 2.61–2.62 Å, Al–Ca 2.0 per nm² at 3.14–3.33 Å", "structure": {"cell_A": [[0.0, 7.41, 0.0], [-13.197, 0.0, 0.0], [0.0, 0.0, 43.2]], "symbols": "F F F F Ca Ca Zn Zn F F F F F F F F Ca Ca Zn Zn F F F F F F F F Ca Ca Zn Zn F F F F F F F F Ca Ca Zn Zn F F F F F F F F Ca Ca Zn Zn F F F F F F F F Ca Ca Zn Zn F F F F F F F F Ca Ca Zn Zn F F F F F F F F Ca Ca Zn Zn F F F F F F F F Ca Ca Zn Zn F F F F F F F F Ca Ca Zn Zn F F F F F F F F Ca Ca Zn Zn F F F F F F F F Ca Ca Zn Zn F F F F Ti Al Ti Al Ti Al Ti Al Ti Al Ti Al Ti Al Ti Al Ti Al Ti Al Ti Al Ti Al Ti Al Ti Al Ti Al Ti Al Ti Al Ti Al Ti Al Ti Al Ti Al Ti Al Ti Al Ti Al Ti Al Ti Al Ti Al Ti Al Ti Al Ti Al Ti Al Ti Al Ti Al Ti Al Ti Al", "substrate_atoms": 144, "positions_from_the_learned_potential_A": [[-2.24, 2.46, 7.16], [-6.06, 7.21, 7.93], [-2.21, 5.48, 7.61], [-6.0, 4.02, 7.92], [-0.5, 1.92, 8.33], [-3.59, 3.8, 8.27], [-0.48, 5.58, 8.35], [-4.06, 0.09, 8.82], [-4.72, 1.85, 8.63], [-2.17, 0.43, 9.18], [-4.3, 5.7, 9.33], [-1.68, 3.53, 9.58], [-0.37, 5.89, 10.29], [-4.19, 3.48, 10.77], [-0.12, 1.53, 10.59], [-4.11, 0.29, 11.03], [-5.04, 5.53, 11.49], [-1.7, 0.02, 11.42], [-5.09, 1.95, 11.48], [-1.8, 3.73, 11.48], [-2.69, 5.4, 11.85], [-6.58, 3.92, 12.22], [-2.32, 2.05, 12.28], [-6.33, 7.13, 12.63], [-4.93, 2.13, 13.38], [-2.27, 7.19, 13.75], [-4.68, 5.28, 13.75], [-1.96, 3.93, 14.21], [-2.94, 1.85, 14.54], [-6.24, 3.7, 14.54], [-2.94, 5.56, 14.54], [-6.24, 0.0, 14.54], [-0.62, 1.63, 14.87], [-4.5, 0.28, 15.32], [-0.31, 5.78, 15.33], [-4.25, 3.43, 15.69], [-2.85, 5.84, 16.44], [-0.19, 3.48, 16.81], [-2.6, 1.57, 16.81], [-6.48, 0.22, 17.27], [-0.86, 5.56, 17.6], [-4.16, 0.0, 17.6], [-0.86, 1.85, 17.6], [-4.16, 3.7, 17.6], [-5.14, 5.33, 17.93], [-2.42, 3.98, 18.39], [-4.83, 2.08, 18.39], [-2.17, 7.13, 18.76], [-0.77, 2.13, 19.51], [-4.78, 7.26, 19.88], [-0.53, 5.29, 19.94], [-4.4, 3.89, 20.44], [-5.36, 1.86, 20.7], [-2.09, 3.68, 20.6], [-5.29, 5.56, 20.49], [-2.03, 0.05, 20.62], [-3.06, 1.64, 20.96], [-0.34, 0.34, 21.5], [-2.83, 5.82, 21.36], [-0.18, 3.28, 21.86], [-5.34, 5.77, 22.48], [-2.66, 3.42, 23.22], [-4.89, 1.65, 23.16], [-2.43, 0.34, 23.5], [-3.32, 5.68, 23.58], [-6.69, 0.54, 23.87], [-3.34, 1.84, 24.43], [-6.45, 4.3, 23.45], [-1.08, 5.52, 23.52], [-4.97, 4.46, 24.72], [-0.78, 1.98, 24.67], [-4.63, 6.84, 25.2], [-8.84, 2.46, 7.16], [-12.66, 7.21, 7.93], [-8.81, 5.48, 7.61], [-12.6, 4.02, 7.92], [-7.1, 1.92, 8.33], [-10.19, 3.8, 8.27], [-7.08, 5.58, 8.35], [-10.66, 0.09, 8.82], [-11.32, 1.85, 8.63], [-8.76, 0.43, 9.18], [-10.9, 5.7, 9.33], [-8.28, 3.53, 9.58], [-6.97, 5.89, 10.29], [-10.79, 3.48, 10.77], [-6.72, 1.53, 10.59], [-10.71, 0.29, 11.03], [-11.63, 5.53, 11.49], [-8.3, 0.02, 11.42], [-11.69, 1.95, 11.48], [-8.4, 3.73, 11.48], [-9.29, 5.4, 11.85], [-13.18, 3.92, 12.22], [-8.92, 2.05, 12.28], [-12.93, 7.13, 12.63], [-11.53, 2.13, 13.38], [-8.87, 7.19, 13.75], [-11.28, 5.28, 13.75], [-8.56, 3.93, 14.21], [-9.54, 1.85, 14.54], [-12.84, 3.7, 14.54], [-9.54, 5.56, 14.54], [-12.84, 7.41, 14.54], [-7.22, 1.63, 14.87], [-11.1, 0.28, 15.32], [-6.91, 5.78, 15.33], [-10.85, 3.43, 15.69], [-9.45, 5.84, 16.44], [-6.79, 3.48, 16.81], [-9.2, 1.57, 16.81], [-13.08, 0.22, 17.27], [-7.46, 5.56, 17.6], [-10.76, 0.0, 17.6], [-7.46, 1.85, 17.6], [-10.76, 3.7, 17.6], [-11.74, 5.33, 17.93], [-9.02, 3.98, 18.39], [-11.43, 2.08, 18.39], [-8.77, 7.13, 18.76], [-7.37, 2.13, 19.51], [-11.27, 7.24, 19.91], [-7.1, 5.28, 19.92], [-11.0, 3.98, 20.43], [-11.93, 1.88, 20.7], [-8.72, 3.74, 20.65], [-11.98, 5.62, 20.62], [-8.58, 0.15, 20.57], [-9.63, 1.68, 21.07], [-7.01, 0.46, 21.67], [-9.16, 5.93, 21.49], [-6.81, 3.32, 21.88], [-11.76, 5.96, 22.51], [-9.53, 3.59, 23.22], [-11.55, 1.56, 23.22], [-8.9, 0.67, 24.53], [-9.8, 5.76, 23.61], [-13.18, 0.01, 23.69], [-10.4, 2.39, 24.55], [-0.65, 3.65, 23.66], [-7.56, 5.82, 23.87], [-12.31, 4.13, 24.78], [-7.04, 2.8, 24.67], [-11.29, 6.63, 24.98], [-2.57, 2.81, 35.93], [-3.5, 5.45, 36.04], [-5.09, 5.0, 33.65], [-2.27, 4.46, 33.68], [-3.85, 3.99, 31.37], [-1.02, 3.46, 31.37], [-2.6, 2.98, 29.07], [-3.54, 5.62, 29.04], [-5.1, 5.16, 26.68], [-2.28, 4.64, 26.81], [-4.46, 0.69, 35.93], [-5.38, 3.34, 36.04], [-6.98, 2.88, 33.65], [-4.16, 2.34, 33.68], [-5.74, 1.87, 31.37], [-2.91, 1.34, 31.37], [-4.49, 0.84, 29.08], [-5.44, 3.5, 29.03], [-7.02, 3.0, 26.66], [-4.17, 2.5, 26.82], [-0.69, 4.92, 35.93], [-1.61, 0.16, 36.04], [-3.21, 7.11, 33.65], [-0.38, 6.58, 33.68], [-1.97, 6.1, 31.37], [-12.34, 5.58, 31.37], [-0.72, 5.1, 29.12], [-1.67, 0.36, 29.07], [-3.26, 7.29, 26.77], [-0.52, 6.77, 26.92], [-10.12, 1.75, 35.93], [-11.04, 4.4, 36.04], [-12.63, 3.94, 33.65], [-9.81, 3.4, 33.68], [-11.39, 2.93, 31.37], [-8.57, 2.4, 31.37], [-10.14, 1.93, 29.1], [-11.1, 4.56, 29.08], [-12.67, 4.14, 26.73], [-9.82, 3.61, 26.81], [-12.0, 7.04, 35.93], [-12.92, 2.28, 36.04], [-1.32, 1.82, 33.65], [-11.7, 1.28, 33.68], [-0.08, 0.81, 31.37], [-10.45, 0.28, 31.37], [-12.03, 7.22, 29.11], [-12.99, 2.47, 29.06], [-1.34, 2.0, 26.66], [-11.73, 1.52, 26.91], [-8.23, 3.87, 35.93], [-9.15, 6.51, 36.04], [-10.75, 6.06, 33.65], [-7.93, 5.52, 33.68], [-9.51, 5.05, 31.37], [-6.68, 4.52, 31.37], [-8.26, 4.04, 29.08], [-9.17, 6.71, 29.06], [-10.8, 6.25, 26.84], [-7.99, 5.68, 26.81], [-6.35, 5.98, 35.93], [-7.27, 1.22, 36.04], [-8.86, 0.76, 33.65], [-6.04, 0.23, 33.68], [-7.62, 7.16, 31.37], [-4.8, 6.63, 31.37], [-6.36, 6.12, 29.1], [-7.35, 1.41, 29.09], [-8.94, 0.94, 26.62], [-6.2, 0.42, 27.0]], "relaxed_positions_A": [[-2.24, 2.46, 7.16], [-6.06, 7.21, 7.93], [-2.21, 5.48, 7.61], [-6.0, 4.02, 7.92], [-0.5, 1.92, 8.33], [-3.59, 3.8, 8.27], [-0.48, 5.58, 8.35], [-4.06, 0.09, 8.82], [-4.72, 1.85, 8.63], [-2.17, 0.43, 9.18], [-4.3, 5.7, 9.33], [-1.68, 3.53, 9.58], [-0.37, 5.89, 10.29], [-4.19, 3.48, 10.77], [-0.12, 1.53, 10.59], [-4.11, 0.29, 11.03], [-5.04, 5.53, 11.49], [-1.7, 0.02, 11.42], [-5.09, 1.95, 11.48], [-1.8, 3.73, 11.48], [-2.69, 5.4, 11.85], [-6.58, 3.92, 12.22], [-2.32, 2.05, 12.28], [-6.33, 7.13, 12.63], [-4.93, 2.13, 13.38], [-2.27, 7.19, 13.75], [-4.68, 5.28, 13.75], [-1.96, 3.93, 14.21], [-2.94, 1.85, 14.54], [-6.24, 3.7, 14.54], [-2.94, 5.56, 14.54], [-6.24, 0.0, 14.54], [-0.62, 1.63, 14.87], [-4.5, 0.28, 15.32], [-0.31, 5.78, 15.33], [-4.25, 3.43, 15.69], [-2.85, 5.84, 16.44], [-0.19, 3.48, 16.81], [-2.6, 1.57, 16.81], [-6.48, 0.22, 17.27], [-0.86, 5.56, 17.6], [-4.16, 0.0, 17.6], [-0.86, 1.85, 17.6], [-4.16, 3.7, 17.6], [-5.14, 5.33, 17.93], [-2.42, 3.98, 18.39], [-4.83, 2.08, 18.39], [-2.17, 7.13, 18.76], [-0.77, 2.13, 19.51], [-4.88, 7.25, 19.82], [-0.54, 5.27, 19.9], [-4.42, 3.89, 20.34], [-5.36, 1.86, 20.74], [-2.1, 3.68, 20.64], [-5.31, 5.55, 20.53], [-2.05, 0.05, 20.67], [-3.09, 1.64, 20.83], [-0.33, 0.31, 21.45], [-2.91, 5.81, 21.26], [-0.19, 3.29, 21.86], [-5.32, 5.77, 22.47], [-2.7, 3.44, 23.07], [-4.92, 1.61, 23.08], [-2.47, 0.34, 23.31], [-3.3, 5.67, 23.55], [-6.7, 0.52, 23.88], [-3.34, 1.79, 24.4], [-6.48, 4.29, 23.49], [-1.09, 5.53, 23.34], [-4.93, 4.39, 24.65], [-0.84, 1.95, 24.57], [-4.6, 6.77, 25.19], [-8.84, 2.46, 7.16], [-12.66, 7.21, 7.93], [-8.81, 5.48, 7.61], [-12.6, 4.02, 7.92], [-7.1, 1.92, 8.33], [-10.19, 3.8, 8.27], [-7.08, 5.58, 8.35], [-10.66, 0.09, 8.82], [-11.32, 1.85, 8.63], [-8.76, 0.43, 9.18], [-10.9, 5.7, 9.33], [-8.28, 3.53, 9.58], [-6.97, 5.89, 10.29], [-10.79, 3.48, 10.77], [-6.72, 1.53, 10.59], [-10.71, 0.29, 11.03], [-11.63, 5.53, 11.49], [-8.3, 0.02, 11.42], [-11.69, 1.95, 11.48], [-8.4, 3.73, 11.48], [-9.29, 5.4, 11.85], [-13.18, 3.92, 12.22], [-8.92, 2.05, 12.28], [-12.93, 7.13, 12.63], [-11.53, 2.13, 13.38], [-8.87, 7.19, 13.75], [-11.28, 5.28, 13.75], [-8.56, 3.93, 14.21], [-9.54, 1.85, 14.54], [-12.84, 3.7, 14.54], [-9.54, 5.56, 14.54], [-12.84, 7.41, 14.54], [-7.22, 1.63, 14.87], [-11.1, 0.28, 15.32], [-6.91, 5.78, 15.33], [-10.85, 3.43, 15.69], [-9.45, 5.84, 16.44], [-6.79, 3.48, 16.81], [-9.2, 1.57, 16.81], [-13.08, 0.22, 17.27], [-7.46, 5.56, 17.6], [-10.76, 0.0, 17.6], [-7.46, 1.85, 17.6], [-10.76, 3.7, 17.6], [-11.74, 5.33, 17.93], [-9.02, 3.98, 18.39], [-11.43, 2.08, 18.39], [-8.77, 7.13, 18.76], [-7.37, 2.13, 19.51], [-11.34, 7.23, 19.85], [-7.11, 5.29, 19.89], [-11.02, 3.97, 20.36], [-11.94, 1.87, 20.75], [-8.74, 3.74, 20.7], [-12.0, 5.61, 20.63], [-8.59, 0.12, 20.59], [-9.65, 1.67, 20.95], [-7.03, 0.48, 21.65], [-9.25, 5.91, 21.42], [-6.78, 3.38, 21.84], [-11.75, 5.99, 22.48], [-9.55, 3.59, 23.05], [-11.54, 1.54, 23.14], [-8.93, 0.63, 24.47], [-9.82, 5.72, 23.61], [-13.17, 0.01, 23.68], [-10.38, 2.39, 24.54], [-0.71, 3.67, 23.68], [-7.59, 5.83, 23.68], [-12.3, 4.16, 24.69], [-7.07, 2.76, 24.6], [-11.33, 6.6, 24.94], [-2.56, 2.78, 35.92], [-3.48, 5.42, 36.03], [-5.08, 4.96, 33.64], [-2.25, 4.43, 33.67], [-3.83, 3.96, 31.36], [-1.01, 3.43, 31.36], [-2.61, 2.95, 29.05], [-3.53, 5.59, 29.01], [-5.08, 5.11, 26.61], [-2.25, 4.6, 26.76], [-4.44, 0.66, 35.92], [-5.36, 3.31, 36.03], [-6.96, 2.85, 33.64], [-4.14, 2.31, 33.67], [-5.72, 1.84, 31.36], [-2.89, 1.31, 31.36], [-4.48, 0.82, 29.07], [-5.43, 3.47, 28.99], [-7.02, 2.99, 26.63], [-4.15, 2.46, 26.8], [-0.67, 4.89, 35.92], [-1.59, 0.13, 36.03], [-3.19, 7.08, 33.64], [-0.37, 6.54, 33.67], [-1.95, 6.07, 31.36], [-12.32, 5.54, 31.36], [-0.72, 5.08, 29.08], [-1.67, 0.33, 29.06], [-3.26, 7.25, 26.78], [-0.53, 6.75, 26.9], [-10.1, 1.72, 35.92], [-11.02, 4.36, 36.03], [-12.62, 3.91, 33.64], [-9.79, 3.37, 33.67], [-11.38, 2.9, 31.36], [-8.55, 2.37, 31.36], [-10.14, 1.9, 29.08], [-11.08, 4.55, 29.04], [-12.62, 4.1, 26.64], [-9.8, 3.59, 26.78], [-11.98, 7.01, 35.92], [-12.9, 2.25, 36.03], [-1.31, 1.79, 33.64], [-11.68, 1.25, 33.67], [-0.06, 0.78, 31.36], [-10.43, 0.25, 31.36], [-12.03, 7.2, 29.1], [-12.98, 2.44, 29.03], [-1.32, 1.98, 26.64], [-11.72, 1.49, 26.89], [-8.21, 3.83, 35.92], [-9.13, 6.48, 36.03], [-10.73, 6.02, 33.64], [-7.91, 5.49, 33.67], [-9.49, 5.01, 31.36], [-6.66, 4.48, 31.36], [-8.25, 4.03, 29.08], [-9.17, 6.68, 29.03], [-10.8, 6.25, 26.81], [-7.96, 5.66, 26.8], [-6.33, 5.95, 35.92], [-7.25, 1.19, 36.03], [-8.85, 0.73, 33.64], [-6.02, 0.19, 33.67], [-7.61, 7.13, 31.36], [-4.78, 6.6, 31.36], [-6.34, 6.1, 29.1], [-7.35, 1.38, 29.07], [-8.94, 0.93, 26.6], [-6.19, 0.39, 26.97]], "largest_force_eV_per_A": 0.062}, "run_times": ["structure search with the learned potential PET-MAD and D3 (214 atoms): 569 s on 16 vCPUs (Intel Xeon).", "r²SCAN+rVV10 potentials and edges of a bulk crystal in our DFT code (12 atoms): 9 s on 16 vCPUs (AMD EPYC).", "HSE06 band edges of a bulk crystal in our DFT code (12 atoms): 11 s on 16 vCPUs (AMD EPYC).", "r²SCAN+rVV10 relaxation of a slab in our DFT code, 3 runs (70 to 214 atoms): 61 to 513 s each on 16 vCPUs (AMD EPYC).", "r²SCAN+rVV10 single point of a slab in our DFT code (214 atoms): 230 s on 60 vCPUs (AMD EPYC).", "r²SCAN+rVV10 single point of a slab in our DFT code, 2 runs (70 to 144 atoms): 55 to 229 s each on 16 vCPUs (AMD EPYC, Intel Xeon)."]}